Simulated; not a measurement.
{"film": "amorphous In–Ga–Zn oxide (In:Ga:Zn = 3:2:1)", "defect": "one F in place of an O", "series": "F atoms in place of O in amorphous In–Ga–Zn oxide (In:Ga:Zn = 3:2:1), from site to site", "method": "Plane-wave PAW DFT in our DFT code, at the one k-point (¼, ¼, ¼) and at the film's own fixed lattice. r²SCAN found the structures, with the middle of a smooth cutoff at 330 eV in the searches and then at 540 eV. HSE06, DD-PBE0 and HISS are single points at those structures, at 510 eV. DD-PBE0 has 1/ε∞ = 0.267 of exact exchange, by the film's calculated ε∞, and HISS is a double range-separated hybrid. An even number of electrons was relaxed without spin, and then tested for a lower magnetic state in r²SCAN, but not in the hybrids. \"HSE06, relaxed\" is no single point, but has each structure converged again in HSE06. At each charge DFT relaxed starting structures about the site. Where a first round of those gave a form of the wanted sort, with an even number of electrons, a learned potential proposed more. The lowest form of that sort was taken, which needn't be the lowest in the cell. Where hops were searched, it then settled, step by step, into any lower minimum that it reaches with its charge kept, either over less than 0.2 eV or, if that minimum is no hop away, by a way no higher than its lowest hop. The film wasn't annealed about it. At +1 it's the ion F⁻ at the chosen O's site, or within 2.5 Å of it. At −1, r²SCAN searched for a form that traps two further electrons on metals, of which one lies within 4.2 Å of that site or of the ion. Where there is none, or the level (+1/−1) lies over the conduction edge, it's a shallow donor as far as this search shows, and any such trap is at most metastable. Its starts had the ion at or beside its site, so that form and level are for an ion that has had no time to diffuse away. Parting into a neutral vacancy and a distant ion is often lower, and is estimated apart, where both were calculated. That adds the vacancy's formation energy to that of the added ion that is its cell's lowest in r²SCAN, with no interaction or barrier. Charge 0 wasn't searched, since all three traps of one electron that we tested gave it to the band in a larger cell. A hop moves the defect by over 1.5 Å, or changes which anions are bonded to each other. It keeps its charge all the way, and in r²SCAN has a barrier back of at least 0.15 eV. Ways on which the charge leaves for a band weren't aimed at, and don't count. A move of under 2.5 Å counts only if the ion both loses a metal and gains one. Changing places with an O was hardly searched. A hop may only cross the void that it's in, and leaving that can take several times as much, so the lowest doesn't show how mobile it is. Its hops were aimed at places between the film's atoms. Most leave its own site vacant, though an O may move in. Those by way of a second vacancy, which may be far lower, weren't searched. A hop's barrier is r²SCAN's highest saddle over the start, with no zero-point energy or correction for images. Where it has several, those within 0.1 eV of that one were tested too, and some lower ones, as where its prefactor is large. Its rate adds the waiting time over any of them that lengthens the wait by a quarter or more in some method. An untested one may still be the slowest. A rate is along that one way, and counts no time in any minimum but the start. A hop's end may fall further. A single hop may be undone, so these aren't the activation energies of diffusion. Climbing-image nudged elastic bands (NEBs) ran towards the likeliest neighbouring minima. A saddle was sought at each hump, and any that converged was relaxed down both sides, until saddles, or NEBs with no hump, joined the two ends, or a few rounds had run. The lowest hops found are given, with each sort of end in turn. Rates are from harmonic transition-state theory with quantum modes and no thermal expansion, times Skodje and Truhlar's tunnelling factor for a parabolic barrier. A prefactor is one saddle's rate divided by exp(−barrier/kT), so it includes the zero-point energy, which the barrier leaves out. Every method's rate has r²SCAN's prefactor, in which any other mode within 15 cm⁻¹ of zero counts as 15. The modes are the whole cell's, at the lower cutoff. Structures and charges are r²SCAN's. A way that was still unjoined after a few rounds of NEBs was dropped, unless those put it under every joined hop, in which case more were run. In, Ga and Zn count as bonded to O, F or N within 2.65, 2.35 and 2.5 Å, and to Cl within 0.35 more. Two anions are bonded within 2.1 Å, or 2.3 with Cl. A metal's count of O leaves out an added O₂. Its bond to O is broken or made if it passes that length by 0.15 Å on both sides.", "film's_making": "The film is modelled by 8 cubic, periodic and stoichiometric cells of 174 atoms, with no surface and no hydrogen of their own. A learned potential cooled each from a melt, at 10 K/ps from 1,900 to 700 K, at no pressure. r²SCAN relaxed the cells to zero pressure, though a cube keeps a shear stress of about 1 GPa, and aged them: it put a vacancy (neutral, and +2) or a proton at each O, or a hydride beside each metal atom, relaxed, undid that and relaxed again, and kept any form that was over 0.04 eV lower with no O–O or metal–metal bond. A wider search can still find lower ones. A sputtered or ALD film isn't made so, and its structure may differ.", "known_errors": "At 14 sites of seven such defects in two compositions, r²SCAN's search was repeated with about twice the starts and paths. Two, of F and Cl in an O's place, found lower starts and hadn't ended. Of the others' 14 lowest barriers, eight stayed within 0.05 eV, and six fell, by 3 to 23%, so a lower hop is often missed. Converged again in cells four times as large, in r²SCAN at the lower cutoff, 13 barriers moved by 0.06 eV (root mean square; 4% of their mean), and one of them by about 20%. Another, which moves 26 atoms, didn't converge there. At the same structures, 94 r²SCAN barriers, none of them O₂'s, differed in VASP by 0.05 eV (root mean square; 4% of their mean), and the oxide ion's by 9%. Against the RPA at the same structures, 131 barriers of F, Cl, N₂ and the oxide ion differed by 8% in r²SCAN, 4% in HSE06, 5% in DD-PBE0 and 14% in HISS (root mean squares, over their mean of 1.3 eV). These defects' prefactors weren't tested, and nor was the harmonic approximation.", "lab_check": "We know of no measured barrier or rate that is surely this defect's, so these values are unchecked.", "cell": {"atoms": "In36 Ga24 Zn12 O102", "side_Å": 13.08, "film's_density_g/cm³": 6.15}, "site": "cell 2, site 82 (In2Zn), an O that was chosen at random, apart from its cell's others", "charges": [{"charge": "+1", "start": {"it_is": "a fluoride ion", "its_anions": [{"atom": "F", "its_metals_(and_how_many_O_each_has)": "In at 2.11 Å (4 O), Zn at 2.16 Å (4 O), In at 2.39 Å (4 O)", "Bader_charge_e": -0.79}]}, "search": "18 relaxations at neighbouring places, 6 NEBs and 8 saddles, some of which may be the same", "hops": [{"hop": "F moves to another place", "its_move_Å": 3.42, "its_metals": {"kept": "In2", "lost": "Zn", "gained": "In2"}, "from_its_site_at_the_start_and_the_end_Å": [0.3, 3.4], "an_O_ends_within_1_Å_of_where_it_was": false, "saddles_on_the_way": 1, "film's_change": {"furthest_move": "F by 3.42 Å", "move_over_0.5_Å": "1 F and 1 O", "bonds_broken": "1 Zn–O", "bonds_made": "1 In–O"}, "saddle": {"its_unstable_mode_moves_most": "F", "its_anions": [{"atom": "F", "its_metals_(and_how_many_O_each_has)": "In at 2.18 Å (4 O), In at 2.23 Å (4 O)", "Bader_charge_e": -0.8}], "atoms_within_3.5_Å_of_the_moving_F_xyz": "F 0.00 0.00 0.00; In 1.60 0.47 -1.40; In 1.17 -0.29 1.88; O -0.19 1.37 -2.09; Ga -1.00 -0.32 -2.30; O 2.50 -0.30 0.32; O -0.61 -1.31 2.17; O -1.94 -1.36 -1.10; In -1.09 -2.47 0.44; O 0.70 -0.97 -2.76; O -1.49 2.02 2.27; Zn -3.39 -0.29 -0.18; O 1.26 1.56 2.80", "imaginary_wavenumber_cm⁻¹": 71}, "end": {"it_is": "a fluoride ion", "its_anions": [{"atom": "F", "its_metals_(and_how_many_O_each_has)": "In at 2.24 Å (6 O), In at 2.33 Å (5 O), In at 2.54 Å (5 O), In at 2.54 Å (4 O)", "Bader_charge_e": -0.83}]}, "end_over_the_start_eV": {"r²SCAN": 0.53, "HSE06": 0.64, "DD-PBE0": 0.64, "HISS": 0.72, "HSE06, relaxed": 0.65}, "barrier_eV": {"r²SCAN": 0.98, "HSE06": 1.03, "DD-PBE0": 1.03, "HISS": 1.07, "HSE06, relaxed": 1.05}, "barrier's_range_across_methods": {"eV": 0.09, "percent_of_their_mean": 8}, "zero-point_change_eV": 0.01, "rates": {"100 °C": {"prefactor_THz": 0.74, "log10_of_the_rate_per_second": {"r²SCAN": -1.4, "HSE06": -2.1, "DD-PBE0": -2.1, "HISS": -2.6, "HSE06, relaxed": -2.3}, "range_in_decades": 1.2}, "250 °C": {"prefactor_THz": 0.77, "log10_of_the_rate_per_second": {"r²SCAN": 2.4, "HSE06": 1.9, "DD-PBE0": 1.9, "HISS": 1.6, "HSE06, relaxed": 1.8}, "range_in_decades": 0.8}, "400 °C": {"prefactor_THz": 0.79, "log10_of_the_rate_per_second": {"r²SCAN": 4.5, "HSE06": 4.1, "DD-PBE0": 4.2, "HISS": 3.9, "HSE06, relaxed": 4.0}, "range_in_decades": 0.7}}}], "barriers_of_the_other_hops_that_were_found,_in_r²SCAN_at_the_lower_cutoff_eV": [1.12, 1.4, 1.96, 2.87]}], "note_on_the_runs": "A run of rough relaxations has up to four, with the time of all and the steps of the longest.", "run_times": ["rough r²SCAN relaxations of a search, in our DFT code, 5 runs (174 atoms): 521 to 1,311 s each on 4 vCPUs (AMD EPYC 9755, Intel Xeon).", "rough r²SCAN bands, with their saddles and descents, in our DFT code, 6 runs (174 atoms): 1,497 to 4,754 s each on 4 vCPUs (AMD EPYC, AMD EPYC 9755, Intel Xeon).", "r²SCAN saddle search and single point, in our DFT code (174 atoms): 350 s on 8 vCPUs (AMD EPYC 9755).", "single points in HSE06, DD-PBE0, HISS, with the search for lower states, in our DFT code, 2 runs (174 atoms): 41 to 54 s each on one H100.", "HSE06 saddle search and single point, in our DFT code (174 atoms): 47 s on one H100.", "r²SCAN relaxation and single point, in our DFT code (174 atoms): 257 s on 8 vCPUs (AMD EPYC 9755).", "HSE06 relaxation and single point, in our DFT code (174 atoms): 27 s on one H100.", "the whole cell's rough r²SCAN force constants, by finite differences, in our DFT code, 2 runs (174 atoms): 218 s each on one H100."]}